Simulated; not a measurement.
{"material": "P-4m2 HgCdTe₂(001) [zincblende (100)] on I4/mmm OsAl₂(001)", "family": "junctions of semiconductors and insulators", "design": {"substrate": "OsAl2", "film": "HgCdTe2", "fit": 1}, "method": "One abrupt interface between two stoichiometric slabs in vacuum, at 0 K, with the film strained to the substrate. Indices are on the axes of each space group's standard setting. Each crystal was relaxed beforehand in r²SCAN+rVV10 in VASP. The learned potential PET-MAD ranked its faces and endings, and with D3 chose the arrangement, and but for magnetic metals and some other magnets set the film's thinning and inner displacements and each slab's far face, which DFT holds as they are. r²SCAN+rVV10 in our DFT code (PAW, 480 eV, dipole correction) relaxed up to 6 Å on each side of the interface, and the same atoms of each slab alone, for up to three pairs of endings. The values are those of the pair with the highest work of separation less the cost of its two cuts, which is the potential's less what the bare slabs gain in DFT. A further search with PET-MAD and D3 then tried HgCdTe₂(001) with endings that keep alternate atoms of a plane, as on a chessboard. Its best pair of endings was relaxed in the same way, with its next if that was within 0.5 J/m², unless the potential put them over 1.5 J/m² behind the first search's best. They're ranked against single points of the first search's leading pair on that build, whose relaxed bare substrate they use where they share it. In that ranking the cuts' costs are from the bare slabs' DFT energies, with the potential's allowance for one face of a slab having relaxed more than the other. Any lead of under 0.4 J/m² then counts as a tie, as does one against a further pair that rests on the cost of a slab whose two faces are unlike. Band edges are those of the unstrained bulk crystals in HSE06, plus any spin–orbit shift, lined up by the atoms' potentials in each slab's middle, and followed to the interface along any field there. The spin–orbit shifts of HgCdTe₂ are HSE06's own, on that build. They're how far the whole zone's edges move, against the mean potential, when the coupling is turned on. The spin–orbit shifts of OsAl₂ are from r²SCAN in VASP.", "check_against_measurements": {"summary": "The valence offsets were compared with published measurements on 103 pairs, whatever face was measured, and the conduction offsets on 40, many of them derived from measured gaps. They were 0.91 and 0.93 eV off (root mean square). Half of the valence offsets were within 0.38 eV, but 19 missed by over 1 eV, and the worst by 3.9 eV. Sorted afterwards, those with a face that is said to be made neutral by a partly filled plane, or with a warning of a field, did no better than predicting no change, and those with a gap of over 6 eV were about 1.2 eV off. The work and the dipole are unchecked. About a fifth of the library was added after this comparison: most of its magnets, ordered alloys and semimetals, every crystal of over 24 atoms, and those with Pr, Nd or a noble gas.", "properties": {"valence offset": {"bar": "missed, with a mean error in a change of 0.92 eV, against a bar of 0.35 and 1.76 for predicting no change", "least_change_taken_as_resolved": "0.95 eV"}, "conduction offset": {"bar": "missed, with a mean error in a change of 0.70 eV, against a bar of 0.35 and 1.42 for predicting no change", "least_change_taken_as_resolved": "0.95 eV"}}}, "known_limit": "Our DFT code often warns that a k-mesh, which is shifted off Γ, lacks the crystal's symmetry. For 107 bulk crystals with that warning, the HSE06 gaps were within 0.1 eV of VASP's. Its effect on the slabs is untested.", "warnings": ["Under this face, HgCdTe₂'s ordered cell has planes with unlike shares of Hg and Cd, where a random alloy's are alike. So its bare levels and the values belong to this ordering and ending, and needn't be the alloy's.", "HgCdTe₂ is a small ordered cell, which stands for a crystal whose mixed atoms are usually disordered. Its gap and band edges may differ from a random one's by a few tenths of an eV.", "Nothing tests how far the two crystals would react in time, or whether this interface could be grown. Other faces, endings or oxygen contents can give very different values."], "caution": "Some of these results are doubtful; see the notes after them.", "substrate": {"formula": "OsAl2", "space_group": "I4/mmm", "lattice_lengths_A": [3.149, 3.149, 8.285], "face": "(001)", "cells_in_the_ending": 1, "outer_planes_before_relaxing": "Al, Os at 1.3 Å, Al at 2.7 Å", "on_the_relaxed_bare_face": "each element's outermost atom lies at a depth of 0.0 Å for Al and 1.3 Å for Os", "hse06_gap_eV": 0.99, "r2scan_rvv10_gap_without_spin_orbit_coupling_eV": 0.5, "spin_orbit_coupling_included": true, "bare_ionisation_energy_eV": 3.86, "bare_electron_affinity_eV": 2.87}, "film": {"formula": "HgCdTe2", "space_group": "P-4m2", "lattice_lengths_A": [4.609, 4.609, 6.555], "face": "(001)", "cells_in_the_ending": 2, "outer_planes_before_relaxing": "Hg, Te₂ at 1.6 Å", "on_the_relaxed_bare_face": "each element's outermost atom lies at a depth of 0.0 Å for Hg, 0.1 Å for Te and 1.9 Å for Cd", "note": "The lattice lengths are the unstrained crystal's, and the bare levels the strained film's.", "hse06_gap_eV": 0.38, "r2scan_rvv10_gap_without_spin_orbit_coupling_eV": 0.29, "spin_orbit_coupling_included": true, "bare_ionisation_energy_eV": 4.94, "bare_electron_affinity_eV": 4.56}, "fit": "2 cells of HgCdTe₂(001) on 4 of OsAl₂(001), with [110] along [010], in 39.7 Å² and 104 atoms; the film is strained by −3.4% and −3.4% in the plane and +4.8% along its normal", "values": {"valence_offset_eV": -0.05, "conduction_offset_eV": -0.66, "work_of_separation_J_per_m2": 1.32, "shortest_distance_across_A": 2.51, "interface_dipole_eV": 1.03, "alignment": "between types I and II, as the two valence edges are nearly level"}, "standard_errors": {"work_of_separation_J_per_m2": 0.12, "valence_offset_eV": 0.34, "conduction_offset_eV": 0.34, "interface_dipole_eV": 0.53, "shortest_distance_across_A": 0.14}, "definitions": {"valence_offset_eV": "The film's valence edge less the substrate's.", "conduction_offset_eV": "The film's conduction edge less the substrate's.", "work_of_separation_J_per_m2": "The energy to part the interface into two relaxed slabs, with the film still strained.", "shortest_distance_across_A": "The shortest distance between an atom of the substrate and one of the film.", "interface_dipole_eV": "How far joining raises the film's levels against the substrate's, from where a common vacuum level puts them.", "standard_errors": "Rough allowances for tied endings, a field in a slab, charge in r²SCAN's bands or a semimetal's gap on the k-mesh. They aren't statistical, and leave out the method's own error."}, "search": ["the learned potential PET-MAD, with D3's dispersion, relaxed 32 placings in its first search and 30 more in its further one, and has a work of separation of 1.12 J/m² for the reported placing", "OsAl₂ ends, before relaxing and in one cell of its face, in Al, Os at 1.3 Å, Al at 2.7 Å", "HgCdTe₂(001) is made neutral by a partly filled outer plane, and ends, before relaxing and in 2 cells of its face, in Hg, Te₂ at 1.6 Å", "HgCdTe₂'s indices are on its ordered cell's axes, and its (001) is the (100) face of its parent zincblende"], "other_endings": null, "bonding": "shortest distance across 2.51 Å (Hg–Al, the film's atom first); contacts within 1.17 times their covalent radii and 0.7 Å of both atoms' shortest: Hg–Al 2.5 per nm² at 2.51 Å, Te–Al 5.0 per nm² at 2.74 Å", "structure": {"cell_A": [[6.298, 0.0, 0.0], [0.0, 6.298, 0.0], [0.0, 0.0, 64.0]], "symbols": "Al Os Al Al Os Al Al Os Al Al Os Al Al Os Al Al Os Al Al Os Al Al Os Al Al Os Al Al Os Al Al Os Al Al Os Al Al Os Al Al Os Al Al Os Al Al Os Al Al Os Al Al Os Al Al Os Al Al Os Al Al Os Al Al Os Al Al Os Al Al Os Al Hg Te Te Cd Cd Te Te Hg Hg Te Te Cd Cd Te Te Hg Hg Te Te Cd Cd Te Te Hg Hg Te Te Cd Cd Te Te Hg", "substrate_atoms": 72, "positions_from_the_learned_potential_A": [[0.01, 0.0, 6.84], [1.58, 1.57, 8.16], [0.0, 0.0, 9.48], [1.58, 1.58, 10.96], [0.0, 0.0, 12.26], [1.57, 1.57, 13.6], [0.0, 0.0, 15.07], [1.57, 1.57, 16.4], [0.0, 0.0, 17.74], [1.57, 1.57, 19.21], [0.0, 0.0, 20.55], [1.57, 1.57, 21.88], [0.0, 0.0, 23.35], [1.57, 1.57, 24.69], [6.29, 6.29, 26.01], [1.57, 1.58, 27.46], [0.0, 0.0, 28.78], [1.59, 1.56, 30.06], [0.01, 3.15, 6.84], [1.58, 4.72, 8.16], [0.0, 3.15, 9.48], [1.58, 4.72, 10.96], [0.0, 3.15, 12.26], [1.57, 4.72, 13.6], [0.0, 3.15, 15.07], [1.57, 4.72, 16.4], [0.0, 3.15, 17.74], [1.57, 4.72, 19.21], [0.0, 3.15, 20.55], [1.57, 4.72, 21.88], [0.0, 3.15, 23.35], [1.57, 4.72, 24.69], [6.29, 3.15, 26.0], [1.57, 4.72, 27.51], [0.0, 3.14, 28.79], [1.61, 4.75, 30.22], [3.15, 0.0, 6.84], [4.73, 1.57, 8.16], [3.15, 0.0, 9.48], [4.73, 1.58, 10.96], [3.15, 0.0, 12.26], [4.72, 1.57, 13.6], [3.15, 0.0, 15.07], [4.72, 1.57, 16.4], [3.15, 0.0, 17.74], [4.72, 1.57, 19.21], [3.15, 0.0, 20.55], [4.72, 1.57, 21.88], [3.15, 0.0, 23.35], [4.72, 1.57, 24.69], [3.15, 6.3, 26.01], [4.73, 1.58, 27.51], [3.15, 6.3, 28.74], [4.7, 1.54, 30.22], [3.15, 3.15, 6.84], [4.73, 4.72, 8.16], [3.15, 3.15, 9.48], [4.73, 4.72, 10.96], [3.15, 3.15, 12.26], [4.72, 4.72, 13.6], [3.15, 3.15, 15.07], [4.72, 4.72, 16.4], [3.15, 3.15, 17.74], [4.72, 4.72, 19.21], [3.15, 3.15, 20.55], [4.72, 4.72, 21.88], [3.15, 3.15, 23.35], [4.72, 4.72, 24.69], [3.15, 3.15, 26.01], [4.73, 4.72, 27.5], [3.15, 3.14, 28.78], [4.67, 4.77, 30.15], [3.13, 0.0, 57.16], [1.27, 1.86, 57.03], [4.99, 4.45, 57.04], [3.14, 3.16, 55.27], [6.28, 0.0, 55.27], [4.7, 1.57, 53.56], [1.57, 4.73, 53.56], [3.13, 0.01, 51.83], [6.28, 3.16, 51.83], [1.56, 1.58, 50.11], [4.7, 4.73, 50.11], [3.13, 3.16, 48.4], [6.28, 0.01, 48.4], [4.7, 1.58, 46.69], [1.56, 4.73, 46.69], [3.13, 0.01, 44.97], [6.28, 3.16, 44.97], [1.56, 1.58, 43.24], [4.7, 4.73, 43.24], [3.13, 3.16, 41.53], [6.28, 0.01, 41.53], [4.7, 1.58, 39.82], [1.56, 4.73, 39.82], [3.13, 0.01, 38.1], [6.28, 3.16, 38.1], [1.54, 1.59, 36.37], [4.71, 4.73, 36.34], [3.07, 3.17, 34.66], [6.26, 0.07, 34.65], [4.44, 1.35, 32.95], [1.8, 5.0, 32.95], [5.44, 4.0, 32.42]], "relaxed_positions_A": [[0.01, 0.0, 6.84], [1.58, 1.57, 8.16], [0.0, 0.0, 9.48], [1.58, 1.58, 10.96], [0.0, 0.0, 12.26], [1.57, 1.57, 13.6], [0.0, 0.0, 15.07], [1.57, 1.57, 16.4], [0.0, 0.0, 17.74], [1.57, 1.57, 19.21], [0.0, 0.0, 20.55], [1.57, 1.57, 21.88], [0.0, 0.0, 23.35], [1.57, 1.57, 24.69], [6.29, 6.3, 26.04], [1.57, 1.58, 27.48], [0.01, 0.01, 28.79], [1.58, 1.57, 30.1], [0.01, 3.15, 6.84], [1.58, 4.72, 8.16], [0.0, 3.15, 9.48], [1.58, 4.72, 10.96], [0.0, 3.15, 12.26], [1.57, 4.72, 13.6], [0.0, 3.15, 15.07], [1.57, 4.72, 16.4], [0.0, 3.15, 17.74], [1.57, 4.72, 19.21], [0.0, 3.15, 20.55], [1.57, 4.72, 21.88], [0.0, 3.15, 23.35], [1.57, 4.72, 24.69], [6.29, 3.15, 26.04], [1.57, 4.72, 27.52], [0.0, 3.14, 28.79], [1.6, 4.74, 30.24], [3.15, 0.0, 6.84], [4.73, 1.57, 8.16], [3.15, 0.0, 9.48], [4.73, 1.58, 10.96], [3.15, 0.0, 12.26], [4.72, 1.57, 13.6], [3.15, 0.0, 15.07], [4.72, 1.57, 16.4], [3.15, 0.0, 17.74], [4.72, 1.57, 19.21], [3.15, 0.0, 20.55], [4.72, 1.57, 21.88], [3.15, 0.0, 23.35], [4.72, 1.57, 24.69], [3.15, 6.29, 26.04], [4.72, 1.58, 27.52], [3.15, 6.3, 28.77], [4.71, 1.55, 30.24], [3.15, 3.15, 6.84], [4.73, 4.72, 8.16], [3.15, 3.15, 9.48], [4.73, 4.72, 10.96], [3.15, 3.15, 12.26], [4.72, 4.72, 13.6], [3.15, 3.15, 15.07], [4.72, 4.72, 16.4], [3.15, 3.15, 17.74], [4.72, 4.72, 19.21], [3.15, 3.15, 20.55], [4.72, 4.72, 21.88], [3.15, 3.15, 23.35], [4.72, 4.72, 24.69], [3.15, 3.15, 26.04], [4.73, 4.72, 27.51], [3.14, 3.14, 28.79], [4.68, 4.76, 30.18], [3.14, -0.01, 57.16], [1.29, 1.85, 57.03], [5.0, 4.44, 57.04], [3.15, 3.15, 55.27], [6.3, -0.01, 55.26], [4.71, 1.56, 53.55], [1.58, 4.73, 53.55], [3.14, -0.0, 51.83], [6.29, 3.15, 51.83], [1.57, 1.57, 50.11], [4.72, 4.72, 50.11], [3.14, 3.15, 48.4], [6.29, -0.0, 48.4], [4.72, 1.57, 46.69], [1.57, 4.72, 46.69], [3.14, -0.0, 44.96], [6.29, 3.15, 44.96], [1.57, 1.57, 43.24], [4.72, 4.72, 43.24], [3.14, 3.15, 41.53], [6.29, -0.0, 41.53], [4.72, 1.57, 39.82], [1.57, 4.72, 39.82], [3.14, -0.0, 38.09], [6.29, 3.15, 38.09], [1.56, 1.58, 36.4], [4.73, 4.71, 36.36], [3.11, 3.11, 34.66], [6.33, 0.03, 34.66], [4.51, 1.32, 32.97], [1.83, 4.94, 32.97], [5.34, 4.1, 32.5]], "largest_force_eV_per_A": 0.025}, "notes_on_the_results": {"warnings": ["The slab of OsAl₂ carries a field, by which its levels are put 0.24 eV higher at the interface than in its middle. The values are less sure for that.", "Alone, the slab of OsAl₂ has states deep in its gap, as a face that isn't fully reconstructed does. Its bare levels, the dipole and the work may therefore be far from a real surface's, and so may the line-up where the crystals hardly bond.", "HgCdTe₂'s bare levels, and so the dipole, are those of its partly filled plane, and may be far from a real surface's. So may the line-up, where the crystals hardly bond.", "In r²SCAN's narrower gaps the two crystals' bands overlap, so charge that passes between them may make the offsets too small.", "The joined cell has rearranged, moving an atom of Hg in HgCdTe₂ by 1.9 Å, and another search could end elsewhere.", "Alone, the slab of HgCdTe₂ has rearranged, moving an atom of Hg by 1.5 Å. Its bare levels are that slab's, and the work is measured against it.", "Another arrangement ties with the reported one, so its values could have come first.", "A pair of endings that didn't go on to DFT is about as low in the potential, and the standard errors don't allow for it.", "The comparison with measurements had no search of the whole zone, and took every spin–orbit shift from r²SCAN, so it doesn't test how the edges of OsAl₂ and HgCdTe₂ are found here."], "why_null": "Values of other_endings that aren't known to be sound are left out."}, "run_times": ["structure search with the learned potential PET-MAD and D3 (104 atoms): 118 s on 16 vCPUs (Intel Xeon).", "r²SCAN+rVV10 potentials and edges of a bulk crystal in our DFT code, 2 runs (3 to 4 atoms): 3 to 4 s each on 16 vCPUs (AMD EPYC).", "HSE06 band edges of a bulk crystal in our DFT code, 2 runs (3 to 4 atoms): 5 to 8 s each on 16 vCPUs (AMD EPYC).", "r²SCAN+rVV10 relaxation of a slab in our DFT code, 3 runs (32 to 104 atoms): 43 to 1,074 s each on 16 vCPUs (Intel Xeon).", "r²SCAN+rVV10 single point of a slab in our DFT code, 3 runs (32 to 104 atoms): 45 to 298 s each on 16 vCPUs (Intel Xeon).", "structure search with the learned potential PET-MAD and D3 (104 atoms): 181 s on 16 vCPUs (Intel Xeon).", "r²SCAN+rVV10 single point of a slab in our DFT code, 3 runs (104 atoms): 105 to 146 s each on 16 vCPUs (AMD EPYC).", "r²SCAN+rVV10 single point of a slab in our DFT code, 4 runs (32 to 72 atoms): 48 to 86 s each on 8 vCPUs (AMD EPYC).", "potentials and band edges of a bulk crystal in our DFT code, in r²SCAN+rVV10, 2 runs (3 to 4 atoms): 9 to 10 s each on 16 vCPUs (Intel Xeon).", "r²SCAN+rVV10 relaxation of a slab in our DFT code, 2 runs (104 atoms): 689 to 971 s each on 32 vCPUs (Intel Xeon).", "r²SCAN+rVV10 relaxation of a slab in our DFT code, 2 runs (32 atoms): 34 to 72 s each on 16 vCPUs (AMD EPYC).", "energies of bare slabs, with their faces cut and relaxed, in the learned potential PET-MAD with D3, 2 runs (32 atoms): 21 s each on 4 vCPUs (AMD EPYC).", "HSE06 band edges of OsAl₂, at listed points and over the zone, in our DFT code (3 atoms): 11 s on 16 vCPUs (AMD EPYC).", "HSE06 band edges of HgCdTe₂, at listed points and over the zone, in our DFT code (4 atoms): 13 s on 16 vCPUs (AMD EPYC).", "HSE06 band edges of HgCdTe₂ over the zone, without and with spin–orbit coupling, each started from r²SCAN, in our DFT code (4 atoms): 36 s on 16 vCPUs (Intel Xeon)."]}